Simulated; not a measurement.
{"series": "Adsorption of H on α-Al₂O₃(0001)", "what_changes": "how the surface is ended", "about": "These values are gathered from the members' own records, and the series may have further members that aren't given here. A pair of members is compared in the methods that have both. The methods disagree on it if two put it in opposite orders, each by more than any stated margin, and it's otherwise too close to tell if one is within that margin. Signs are counted likewise. A percentage is null where the mean size is within the margin. Agreement between methods doesn't show that they're right.", "quantities": [{"quantity": "adsorption energy, in eV", "methods_and_checks": ["Plane-wave PAW DFT, with one adsorbate in a periodic slab's cell. A learned potential proposed the poses, r²SCAN+rVV10 relaxed the best, and the other functionals took its lowest structure, which they relaxed again on metals and left as it was elsewhere, so another form may be lower in them. Each value is for the lowest structure found in which the adsorbate stays whole, counted from the clean slab and the free adsorbate, and is negative for binding. A member that reacted in every start, or in effect in its lowest structure, is missing. Reactions weren't searched for and no barrier was calculated, so a member with no remark on a lower product may be only metastable too. Members can also differ in their cell, as each one's coverage shows, and unlike surfaces in their slab's thickness and in how fully they're ended."], "members": [{"member": "bare α-Al₂O₃(0001)", "note": "0.7 per nm²; H bonded to the surface's O at 0.97 Å; its class is unchecked against measurements", "r²SCAN+rVV10": -1.2, "rev-vdW-DF2": -1.27, "RPBE-D3": -1.2, "HSE06-D3": -1.14, "ωB97M-V": -0.97}, {"member": "chlorinated α-Al₂O₃(0001), with 5.1 terminal Cl and 5.1 bridging OH per nm²", "note": "0.7 per nm²; H partly bonded to the surface's Al at 2.22 Å, reaching below the outermost atoms; its class is unchecked against measurements", "r²SCAN+rVV10": -0.22, "rev-vdW-DF2": -0.27, "RPBE-D3": -0.14, "HSE06-D3": -0.07, "ωB97M-V": 0.08}, {"member": "fluorinated α-Al₂O₃(0001), with 15.3 bridging F per nm²", "note": "0.7 per nm²; no bond to the surface; its class is unchecked against measurements", "r²SCAN+rVV10": -0.04, "rev-vdW-DF2": -0.05, "RPBE-D3": -0.03, "HSE06-D3": -0.03, "ωB97M-V": 0.01}, {"member": "fluorinated α-Al₂O₃(0001), with 5.1 terminal F and 5.1 bridging F per nm²", "note": "0.7 per nm²; no bond to the surface; its class is unchecked against measurements", "r²SCAN+rVV10": -0.14, "rev-vdW-DF2": -0.11, "RPBE-D3": -0.05, "HSE06-D3": -0.03, "ωB97M-V": 0.06}, {"member": "hydroxylated α-Al₂O₃(0001), with 15.3 bridging OH per nm²", "note": "0.7 per nm²; no bond to the surface; its class is unchecked against measurements", "r²SCAN+rVV10": -0.16, "rev-vdW-DF2": -0.19, "RPBE-D3": -0.12, "HSE06-D3": -0.04, "ωB97M-V": 0.03}, {"member": "hydroxylated α-Al₂O₃(0001), with 5.1 terminal OH and 5.1 bridging OH per nm²", "note": "0.7 per nm²; no bond to the surface; its class is unchecked against measurements", "r²SCAN+rVV10": -0.24, "rev-vdW-DF2": -0.27, "RPBE-D3": -0.15, "HSE06-D3": -0.08, "ωB97M-V": 0.05}], "agreement": {"margin": 0.05, "all methods": {"on_each_member's_sign": {"agree": 1, "disagree": 2, "too_close_to_tell": 3}, "on_each_pair's_order": {"agree": 5, "disagree": 1, "too_close_to_tell": 9}}, "rev-vdW-DF2 against r²SCAN+rVV10": {"on_each_member's_sign": {"agree": 5, "disagree": 0, "too_close_to_tell": 1}, "on_each_pair's_order": {"agree": 13, "disagree": 0, "too_close_to_tell": 2}, "mean_difference": -0.0267, "mean_absolute_difference_as_percent_of_the_mean_size": 11.0, "mean_absolute_difference_in_changes_between_members_as_percent_of_their_mean_size": 10.1}, "RPBE-D3 against r²SCAN+rVV10": {"on_each_member's_sign": {"agree": 4, "disagree": 0, "too_close_to_tell": 2}, "on_each_pair's_order": {"agree": 10, "disagree": 0, "too_close_to_tell": 5}, "mean_difference": 0.0517, "mean_absolute_difference_as_percent_of_the_mean_size": 15.5, "mean_absolute_difference_in_changes_between_members_as_percent_of_their_mean_size": 11.9}, "HSE06-D3 against r²SCAN+rVV10": {"on_each_member's_sign": {"agree": 3, "disagree": 0, "too_close_to_tell": 3}, "on_each_pair's_order": {"agree": 5, "disagree": 0, "too_close_to_tell": 10}, "mean_difference": 0.102, "mean_absolute_difference_as_percent_of_the_mean_size": 30.5, "mean_absolute_difference_in_changes_between_members_as_percent_of_their_mean_size": 16.7}, "ωB97M-V against r²SCAN+rVV10": {"on_each_member's_sign": {"agree": 1, "disagree": 2, "too_close_to_tell": 3}, "on_each_pair's_order": {"agree": 5, "disagree": 1, "too_close_to_tell": 9}, "mean_difference": 0.21, "mean_absolute_difference_as_percent_of_the_mean_size": 63.0, "mean_absolute_difference_in_changes_between_members_as_percent_of_their_mean_size": 25.6}}}]}